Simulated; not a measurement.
{"formula": "Ca3PN", "space_group": "Pnma", "property": "lattice thermal conductivity", "of": {"temperature_K": 300}, "method": {"name": "the phonons' Boltzmann equation with three-phonon, four-phonon and isotope scattering, and wave-like tunnelling between branches, on forces from r²SCAN", "program": "The DFT code, phono3py 4.13 and FourPhonon 1.3, with our own scripts for the force constants", "known_error": "In our test of r²SCAN near 300 K on 44 crystals that are bonded in three dimensions, it lay typically 13% above single crystals' measured values and 50% above polycrystals', and one in ten was off by a factor of 2."}, "notes": ["The crystal is taken as perfectly ordered, and any mixing of its elements on one kind of site, as in a solid solution, would usually lower the conductivity, and greatly if their masses differ widely.", "The conductivity is a mean over directions, for the perfect lattice as it is at 0 K, whether or not that survives to this temperature.", "The force constants were fitted to the forces in 70 randomly displaced supercells, with Born charges found by perturbation theory with r²SCAN.", "The strongest bonds set the cubic forces' share, which says little of a loosely held atom.", "The carriers' medians are weighted by the heat that each mode carries, and that of the free path needn't be the product of the other two. These medians follow whichever modes still carry the heat, so more scattering can raise them.", "Branches are counted from the lowest at each wavevector.", "The phonons' mesh has 315 wavevectors, and a listed mode's share of the heat is that of all its equivalent wavevectors together. The modes nearest Γ also stand for the longer waves that the mesh misses, so their shares, and those of the lowest frequencies, depend on the mesh.", "Tunnelling between branches is in the conductivity, and is left out of the shares of the heat and of the medians.", "An element's sites are numbered in the order in which the structure lists them.", "Wavevectors q are in the reciprocal axes of the conventional cell.", "The remaining notes are on the crystal's structure and ground state.", "The gap in r²SCAN is typically 20 to 30% too narrow, by our tests."], "structure": {"cell": {"a": 6.701, "b": 9.403, "c": 6.616}, "sites": [["Ca", "4c", 0.0183, 0.25, 0.0653], ["Ca", "8d", 0.2089, 0.0345, 0.7087], ["P", "4c", 0.4628, 0.25, 0.9929], ["N", "4a", 0, 0, 0]], "relaxed_in": "r²SCAN", "starting_structure": "a guess, made by putting other elements into another crystal's structure, and relaxing or resizing it with learned potentials"}, "values": {"conductivity_W_per_m_K": 3.3, "conductivity_by_axis_W_per_m_K": {"a": 2.9, "b": 3.6, "c": 3.4}, "isotopically_pure_conductivity_W_per_m_K": 3.3, "conductivity_in_100_nm_grains_W_per_m_K": 2.6, "conductivity_by_axis_within_one_100_nm_grain_W_per_m_K": {"a": 2.4, "b": 2.8, "c": 2.6}, "frequency_below_which_heat_is_carried_in_100_nm_grains_cm-1": {"50%": 103, "90%": 370}, "percent_of_heat_by_the_lowest_three_branches_in_100_nm_grains": 42, "lattice_thermal_diffusivity_mm2_per_s": 1.9, "isochoric_heat_capacity_MJ_per_m3_K": 1.77, "heat_carriers": {"median_free_path_nm": 15, "median_speed_km_per_s": 3.3, "median_lifetime_ps": 5.1, "percent_of_heat_capacity_that_carries_half_the_heat": 0.93}, "frequency_below_which_heat_is_carried_cm-1": {"50%": 67, "90%": 321}, "percent_of_heat_by_frequency_cm-1": {"0 to 50": 34, "50 to 100": 28, "100 to 150": 13, "150 to 200": 8, "200 to 250": 4, "250 to 300": 2, "300 to 350": 2, "350 to 400": 6, "over 400": 4}, "percent_of_heat_by_branch": {"1": 17, "2": 21, "3": 17, "4": 2, "5": 2, "6": 1, "7 to 60": 40}, "modes_that_carry_the_most_heat": [{"branch": 3, "at": "q = (0, 0, 1/9)", "equivalent_wavevectors": 2, "frequency_cm-1": 37, "speed_km_per_s": 6.4, "lifetime_ps": 35, "percent_of_heat": 4.5}, {"branch": 3, "at": "q = (0, 1/5, 1/9)", "equivalent_wavevectors": 4, "frequency_cm-1": 63, "speed_km_per_s": 6.7, "lifetime_ps": 8.8, "percent_of_heat": 2.8}, {"branch": 3, "at": "q = (0, 1/5, 0)", "equivalent_wavevectors": 2, "frequency_cm-1": 50, "speed_km_per_s": 6.8, "lifetime_ps": 13, "percent_of_heat": 2.8}, {"branch": 2, "at": "q = (1/7, 0, 0)", "equivalent_wavevectors": 2, "frequency_cm-1": 31, "speed_km_per_s": 4.3, "lifetime_ps": 31, "percent_of_heat": 2.6}, {"branch": 2, "at": "q = (0, 1/5, 0)", "equivalent_wavevectors": 2, "frequency_cm-1": 31, "speed_km_per_s": 4.2, "lifetime_ps": 30, "percent_of_heat": 2.4}, {"branch": 1, "at": "q = (0, 1/5, 1/9)", "equivalent_wavevectors": 4, "frequency_cm-1": 36, "speed_km_per_s": 3.7, "lifetime_ps": 24, "percent_of_heat": 2.4}, {"branch": 3, "at": "q = (1/7, 1/5, 0)", "equivalent_wavevectors": 4, "frequency_cm-1": 68, "speed_km_per_s": 6.0, "lifetime_ps": 8.9, "percent_of_heat": 2.3}, {"branch": 2, "at": "q = (0, 0, 1/9)", "equivalent_wavevectors": 2, "frequency_cm-1": 24, "speed_km_per_s": 4.2, "lifetime_ps": 39, "percent_of_heat": 2.2}], "heat_capacity_weighted_anharmonic_linewidth_percent_of_frequency": 2.6, "cubic_forces_at_classical_thermal_displacements_percent_of_harmonic": 16, "four_phonon_percent_of_heat_carrying_phonons_scattering": 10, "tunnelling_percent_of_conductivity": 15}, "ground_state": {"method": "r²SCAN", "program": "dft", "energy_above_hull_meV_per_atom": 0, "magnetic_order": "none"}, "notes_on_the_results": {"notes": ["The conductivity would be 11% higher without four-phonon scattering, and unchanged in the relaxation-time approximation.", "Our own correction for the longest sound waves, which phono3py's mesh samples poorly, gives 13% of the conductivity.", "The grains' walls are taken to scatter every phonon. The conductivity in grains includes 0.50 W/(m K) of tunnelling, which was calculated again with the walls' scattering added to the modes' widths. The values by axis within one grain include tunnelling.", "Tunnelling isn't calculated again for the mean values without four-phonon scattering and with one isotope of each element, but is held at 0.50 W/(m K).", "By the fitted force constants, the lowest optical mode at Γ is 74 cm⁻¹, with 97% of its kinetic energy on Ca (68% on Ca2 and 29% on Ca1); and the lowest mode of the waves that double the cell, at q = (0, 1/2, 1/2), is 57 cm⁻¹, with 81% of its kinetic energy on Ca (48% on Ca1 and 32% on Ca2) and 17% on P. A mode can be low because its atoms are heavy, so these shares needn't show which atom is held most loosely.", "A separate calculation of its harmonic spectrum, by frozen waves, found no imaginary mode at its own wavevectors."]}, "run_times": {"this_property": ["Drawing of randomly displaced supercells: 2 s on 4 vCPUs (AMD EPYC).", "r²SCAN single point, 74 runs: from 12 s (60 atoms, 6 k-points) to 67 s (100 atoms, 12 k-points) on 16 vCPUs (AMD EPYC), summing to 31 min.", "r²SCAN DFPT permittivity and Born charges with their ground state (20 atoms, 36 k-points, further k-points of its own for the field's response): 40 s on 16 vCPUs (AMD EPYC).", "phono3py and FourPhonon, phonon Boltzmann transport with three-phonon scattering and randomly sampled four-phonon processes, after a fit of force constants to given forces (20 atoms, 315 three-phonon q-points): 4.1 min on 16 vCPUs (AMD EPYC).", "Together these used 9.5 vCPU-hours."]}}